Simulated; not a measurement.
{"material": "Aem2 Bi₂TeO₅(100) on Fm-3m Rb₂Se(110)", "family": "junctions of semiconductors and insulators", "design": {"substrate": "Rb2Se", "film": "Bi2TeO5", "fit": 1}, "method": "One abrupt interface between two stoichiometric slabs in vacuum, at 0 K, with the film strained to the substrate. Indices are on the axes of each space group's standard setting. Each crystal was relaxed beforehand in r²SCAN+rVV10 in VASP. The learned potential PET-MAD ranked its faces and endings, and with D3 chose the arrangement, and but for magnetic metals and some other magnets set the film's thinning and inner displacements and each slab's far face, which DFT holds as they are. r²SCAN+rVV10 in our DFT code (PAW, 480 eV, dipole correction) relaxed up to 6 Å on each side of the interface, and the same atoms of each slab alone, for up to three pairs of endings. The values are those of the pair with the highest work of separation less the cost of its two cuts, which is the potential's less what the bare slabs gain in DFT. Band edges are those of the unstrained bulk crystals in HSE06, plus any spin–orbit shift from r²SCAN in VASP, lined up by the atoms' potentials in each slab's middle, and followed to the interface along any field there.", "check_against_measurements": {"summary": "The valence offsets were compared with published measurements on 103 pairs, whatever face was measured, and the conduction offsets on 40, many of them derived from measured gaps. They were 0.91 and 0.93 eV off (root mean square). Half of the valence offsets were within 0.38 eV, but 19 missed by over 1 eV, and the worst by 3.9 eV. Sorted afterwards, those with a face that is said to be made neutral by a partly filled plane, or with a warning of a field, did no better than predicting no change, and those with a gap of over 6 eV were about 1.2 eV off. The work and the dipole are unchecked. About a fifth of the library was added after this comparison: most of its magnets, ordered alloys and semimetals, every crystal of over 24 atoms, and those with Pr, Nd or a noble gas.", "properties": {"valence offset": {"bar": "missed, with a mean error in a change of 0.92 eV, against a bar of 0.35 and 1.76 for predicting no change", "least_change_taken_as_resolved": "0.95 eV"}, "conduction offset": {"bar": "missed, with a mean error in a change of 0.70 eV, against a bar of 0.35 and 1.42 for predicting no change", "least_change_taken_as_resolved": "0.95 eV"}}}, "known_limit": "Our DFT code often warns that a k-mesh, which is shifted off Γ, lacks the crystal's symmetry. For 107 bulk crystals with that warning, the HSE06 gaps were within 0.1 eV of VASP's. Its effect on the slabs is untested.", "warnings": ["Only those faces of Bi₂TeO₅ that have small cells were tried, so it may have one of lower energy.", "Nothing tests how far the two crystals would react in time, or whether this interface could be grown. Other faces, endings or oxygen contents can give very different values."], "substrate": {"formula": "Rb2Se", "space_group": "Fm-3m", "lattice_lengths_A": [7.993, 7.993, 7.993], "face": "(110)", "cells_in_the_ending": 1, "outer_planes_before_relaxing": "Rb₂Se, Rb₂Se at 2.8 Å", "on_the_relaxed_bare_face": "each element's outermost atom lies at a depth of 0.0 Å for Rb and 0.2 Å for Se", "hse06_gap_eV": 2.63, "r2scan_rvv10_gap_without_spin_orbit_coupling_eV": 2.12, "spin_orbit_coupling_included": true, "bare_ionisation_energy_eV": 4.09, "bare_electron_affinity_eV": 1.46}, "film": {"formula": "Bi2TeO5", "space_group": "Aem2", "lattice_lengths_A": [11.521, 16.439, 5.494], "face": "(100)", "cells_in_the_ending": 1, "outer_planes_before_relaxing": "O₂, BiTe₂ at 0.7 Å, O₂ at 1.6 Å, O₂ at 2.3 Å", "on_the_relaxed_bare_face": "each element's outermost atom lies at a depth of 0.0 Å for O, 0.6 Å for Bi and 0.7 Å for Te", "note": "The lattice lengths are the unstrained crystal's, and the bare levels the strained film's.", "hse06_gap_eV": 3.09, "r2scan_rvv10_gap_without_spin_orbit_coupling_eV": 2.47, "spin_orbit_coupling_included": true, "bare_ionisation_energy_eV": 6.13, "bare_electron_affinity_eV": 3.04}, "fit": "2 cells of Bi₂TeO₅(100) on 2 of Rb₂Se(110), with [001] along [1-10], in 90.3 Å² and 170 atoms; the film is strained by +2.9% and −2.8% in the plane and +0.0% along its normal", "values": {"valence_offset_eV": -1.2, "conduction_offset_eV": -0.74, "work_of_separation_J_per_m2": 0.39, "shortest_distance_across_A": 2.86, "interface_dipole_eV": 0.83, "alignment": "staggered (type II), with the lower conduction edge in Bi₂TeO₅ and the higher valence edge in Rb₂Se"}, "standard_errors": {}, "definitions": {"valence_offset_eV": "The film's valence edge less the substrate's.", "conduction_offset_eV": "The film's conduction edge less the substrate's.", "work_of_separation_J_per_m2": "The energy to part the interface into two relaxed slabs, with the film still strained.", "shortest_distance_across_A": "The shortest distance between an atom of the substrate and one of the film.", "interface_dipole_eV": "How far joining raises the film's levels against the substrate's, from where a common vacuum level puts them."}, "search": ["the learned potential PET-MAD, with D3's dispersion, relaxed 32 placings, and has a work of separation of 0.48 J/m² for this one", "Rb₂Se ends, before relaxing and in one cell of its face, in Rb₂Se, Rb₂Se at 2.8 Å", "Bi₂TeO₅ ends, before relaxing and in one cell of its face, in O₂, BiTe₂ at 0.7 Å, O₂ at 1.6 Å, O₂ at 2.3 Å"], "other_endings": [], "bonding": "shortest distance across 2.86 Å (O–Rb, the film's atom first); contacts within 1.17 times their covalent radii and 0.7 Å of both atoms' shortest: O–Rb 6.6 per nm² at 2.86–3.34 Å, Bi–Rb 1.1 per nm² at 3.44 Å, Te–Rb 3.3 per nm² at 3.60–3.65 Å", "structure": {"cell_A": [[5.652, 0.0, 0.0], [0.0, 15.985, 0.0], [0.0, 0.0, 56.0]], "symbols": "Rb Rb Se Rb Rb Se Rb Rb Se Rb Rb Se Rb Rb Se Rb Rb Se Rb Rb Se Rb Rb Se Rb Rb Se Rb Rb Se Rb Rb Se Rb Rb Se Rb Rb Se Rb Rb Se O O Bi Te Te O O O O O Bi Bi Bi O O O O O O Bi Bi Bi O O O O O Te Te Bi O O O O Bi Te Te O O O O O Bi Bi Bi O O O O O O Bi Bi Bi O O O O O Te Te Bi O O O O Bi Te Te O O O O O Bi Bi Bi O O O O O O Bi Bi Bi O O O O O Te Te Bi O O O O Bi Te Te O O O O O Bi Bi Bi O O O O O O Bi Bi Bi O O O O O Te Te Bi O O", "substrate_atoms": 42, "positions_from_the_learned_potential_A": [[2.82, 1.88, 7.62], [2.82, 6.1, 7.62], [5.64, 15.98, 7.82], [5.65, 5.97, 10.53], [5.65, 2.02, 10.52], [2.82, 4.0, 10.37], [2.83, 2.0, 13.3], [2.83, 5.99, 13.3], [0.0, 0.0, 13.3], [0.0, 5.99, 16.13], [0.0, 2.0, 16.13], [2.83, 4.0, 16.13], [2.83, 2.0, 18.95], [2.83, 5.99, 18.95], [0.0, 0.0, 18.95], [0.09, 5.96, 21.76], [5.5, 1.95, 21.87], [2.8, 3.99, 21.81], [2.21, 1.98, 24.78], [3.23, 6.16, 24.48], [5.02, 15.87, 24.63], [2.82, 9.87, 7.62], [2.82, 14.1, 7.62], [5.64, 7.99, 7.82], [5.65, 13.96, 10.53], [5.65, 10.01, 10.52], [2.82, 11.99, 10.37], [2.83, 9.99, 13.3], [2.83, 13.99, 13.3], [0.0, 7.99, 13.3], [0.0, 13.99, 16.13], [0.0, 9.99, 16.13], [2.83, 11.99, 16.13], [2.83, 9.99, 18.95], [2.83, 13.99, 18.95], [0.0, 7.99, 18.95], [5.56, 14.02, 21.79], [0.15, 10.0, 21.72], [2.86, 11.99, 21.69], [3.47, 9.95, 24.46], [2.37, 13.74, 24.57], [0.52, 8.05, 24.52], [3.5, 0.32, 48.38], [3.52, 3.6, 48.38], [2.09, 1.97, 47.81], [4.86, 15.21, 47.68], [4.86, 4.72, 47.68], [0.36, 0.47, 46.88], [0.38, 3.49, 46.89], [3.99, 14.64, 46.12], [3.99, 5.28, 46.12], [2.73, 1.97, 45.86], [4.67, 1.97, 44.83], [2.03, 15.33, 44.69], [2.03, 4.6, 44.69], [3.63, 0.54, 43.64], [3.63, 3.4, 43.63], [0.31, 5.97, 43.42], [3.14, 5.97, 43.43], [0.81, 3.41, 43.21], [0.81, 0.53, 43.21], [4.85, 4.59, 42.16], [4.85, 15.33, 42.16], [1.84, 1.97, 42.0], [5.54, 1.98, 41.02], [1.08, 5.36, 40.61], [1.09, 14.56, 40.62], [3.09, 3.4, 40.01], [3.08, 0.54, 40.01], [2.06, 4.72, 39.16], [2.06, 15.2, 39.17], [4.8, 1.97, 39.07], [0.76, 3.57, 38.41], [0.76, 0.36, 38.42], [3.59, 0.36, 36.91], [3.58, 3.58, 36.91], [1.98, 1.97, 36.24], [4.89, 15.2, 36.15], [4.89, 4.73, 36.16], [0.25, 0.55, 35.31], [0.27, 3.41, 35.31], [3.91, 14.56, 34.7], [3.91, 5.36, 34.7], [2.72, 1.97, 34.3], [4.68, 1.97, 33.32], [2.03, 15.34, 33.16], [2.03, 4.59, 33.17], [3.63, 0.54, 32.12], [3.63, 3.4, 32.11], [0.31, 5.97, 31.9], [3.14, 5.97, 31.91], [0.8, 3.4, 31.69], [0.76, 0.62, 31.74], [4.86, 4.56, 30.62], [4.85, 15.36, 30.68], [1.77, 1.98, 30.45], [5.5, 2.21, 29.48], [1.25, 5.13, 29.28], [1.46, 15.09, 29.42], [3.34, 3.55, 28.17], [3.86, 0.21, 28.36], [2.07, 4.82, 27.63], [2.27, 15.39, 27.77], [5.06, 1.98, 27.44], [0.8, 3.77, 26.72], [1.47, 1.06, 27.37], [0.68, 8.31, 48.38], [0.7, 11.6, 48.38], [4.91, 9.96, 47.81], [2.03, 7.22, 47.68], [2.03, 12.71, 47.68], [3.19, 8.46, 46.88], [3.21, 11.48, 46.89], [1.16, 6.65, 46.12], [1.16, 13.28, 46.12], [5.55, 9.96, 45.86], [1.85, 9.96, 44.83], [4.86, 7.33, 44.69], [4.86, 12.59, 44.69], [0.81, 8.53, 43.64], [0.8, 11.4, 43.63], [3.14, 13.96, 43.42], [0.31, 13.96, 43.43], [3.63, 11.4, 43.21], [3.63, 8.52, 43.21], [2.03, 12.58, 42.16], [2.03, 7.34, 42.16], [4.67, 9.96, 42.0], [2.72, 9.97, 41.02], [3.91, 13.35, 40.61], [3.91, 6.57, 40.62], [0.26, 11.39, 40.01], [0.26, 8.54, 40.01], [4.88, 12.72, 39.16], [4.89, 7.21, 39.17], [1.97, 9.96, 39.07], [3.58, 11.57, 38.41], [3.58, 8.35, 38.42], [0.76, 8.35, 36.91], [0.76, 11.57, 36.91], [4.8, 9.96, 36.24], [2.06, 7.21, 36.15], [2.06, 12.72, 36.16], [3.08, 8.54, 35.31], [3.1, 11.4, 35.31], [1.08, 6.57, 34.7], [1.09, 13.36, 34.7], [5.54, 9.97, 34.3], [1.85, 9.97, 33.32], [4.85, 7.34, 33.16], [4.86, 12.58, 33.17], [0.81, 8.53, 32.12], [0.8, 11.4, 32.11], [3.14, 13.96, 31.9], [0.31, 13.96, 31.91], [3.64, 11.43, 31.62], [3.58, 8.57, 31.7], [2.01, 12.61, 30.65], [2.0, 7.3, 30.67], [4.59, 9.94, 30.43], [2.64, 10.09, 29.44], [3.88, 13.31, 29.01], [4.05, 6.83, 29.18], [0.13, 11.35, 28.3], [0.48, 8.43, 28.37], [4.81, 12.74, 27.49], [4.87, 7.27, 27.54], [1.88, 9.93, 27.52], [3.42, 11.83, 26.6], [3.53, 8.44, 26.91]], "relaxed_positions_A": [[2.82, 1.88, 7.62], [2.82, 6.1, 7.62], [5.64, 15.98, 7.82], [5.65, 5.97, 10.53], [5.65, 2.02, 10.52], [2.82, 4.0, 10.37], [2.83, 2.0, 13.3], [2.83, 5.99, 13.3], [0.0, 0.0, 13.3], [0.0, 5.99, 16.13], [0.0, 2.0, 16.13], [2.83, 4.0, 16.13], [2.83, 2.0, 18.95], [2.83, 5.99, 18.95], [0.0, 0.0, 18.95], [0.1, 5.99, 21.77], [5.51, 1.96, 21.86], [2.82, 4.01, 21.83], [2.22, 2.0, 24.77], [3.25, 6.21, 24.47], [5.05, 15.88, 24.64], [2.82, 9.87, 7.62], [2.82, 14.1, 7.62], [5.64, 7.99, 7.82], [5.65, 13.96, 10.53], [5.65, 10.01, 10.52], [2.82, 11.99, 10.37], [2.83, 9.99, 13.3], [2.83, 13.99, 13.3], [0.0, 7.99, 13.3], [0.0, 13.99, 16.13], [0.0, 9.99, 16.13], [2.83, 11.99, 16.13], [2.83, 9.99, 18.95], [2.83, 13.99, 18.95], [0.0, 7.99, 18.95], [5.57, 14.02, 21.77], [0.15, 10.01, 21.71], [2.87, 11.99, 21.71], [3.47, 10.0, 24.48], [2.38, 13.76, 24.55], [0.54, 8.09, 24.56], [3.49, 0.31, 48.35], [3.51, 3.6, 48.35], [2.07, 1.96, 47.78], [4.84, 15.2, 47.64], [4.85, 4.71, 47.65], [0.35, 0.46, 46.85], [0.37, 3.48, 46.86], [3.98, 14.63, 46.09], [3.98, 5.28, 46.09], [2.71, 1.96, 45.82], [4.66, 1.96, 44.8], [2.02, 15.32, 44.66], [2.02, 4.59, 44.66], [3.62, 0.53, 43.61], [3.62, 3.39, 43.6], [0.3, 5.96, 43.39], [3.13, 5.96, 43.4], [0.79, 3.4, 43.18], [0.79, 0.52, 43.18], [4.84, 4.58, 42.12], [4.84, 15.32, 42.13], [1.83, 1.96, 41.97], [5.53, 1.97, 40.98], [1.07, 5.35, 40.58], [1.08, 14.55, 40.59], [3.07, 3.39, 39.98], [3.07, 0.54, 39.98], [2.05, 4.72, 39.13], [2.05, 15.19, 39.13], [4.79, 1.96, 39.04], [0.75, 3.56, 38.38], [0.74, 0.35, 38.39], [3.57, 0.35, 36.88], [3.57, 3.57, 36.87], [1.97, 1.96, 36.21], [4.88, 15.19, 36.12], [4.88, 4.72, 36.13], [0.24, 0.54, 35.27], [0.26, 3.4, 35.28], [3.9, 14.55, 34.67], [3.9, 5.35, 34.67], [2.71, 1.96, 34.27], [4.66, 1.96, 33.29], [2.02, 15.33, 33.13], [2.02, 4.58, 33.14], [3.62, 0.53, 32.08], [3.62, 3.39, 32.08], [0.3, 5.96, 31.86], [3.13, 5.96, 31.88], [0.79, 3.4, 31.66], [0.74, 0.61, 31.72], [4.84, 4.56, 30.59], [4.84, 15.35, 30.64], [1.75, 1.96, 30.42], [5.48, 2.17, 29.48], [1.25, 5.13, 29.26], [1.48, 15.11, 29.43], [3.3, 3.53, 28.17], [3.86, 0.16, 28.29], [2.06, 4.81, 27.62], [2.24, 15.39, 27.75], [5.05, 1.96, 27.44], [0.78, 3.78, 26.74], [1.46, 1.05, 27.37], [0.67, 8.3, 48.35], [0.68, 11.59, 48.35], [4.9, 9.95, 47.78], [2.02, 7.21, 47.64], [2.02, 12.7, 47.65], [3.18, 8.45, 46.85], [3.2, 11.47, 46.86], [1.15, 6.64, 46.09], [1.15, 13.27, 46.09], [5.54, 9.95, 45.82], [1.83, 9.96, 44.8], [4.84, 7.32, 44.66], [4.85, 12.58, 44.66], [0.8, 8.52, 43.61], [0.79, 11.39, 43.6], [3.12, 13.95, 43.39], [0.3, 13.95, 43.4], [3.62, 11.39, 43.18], [3.62, 8.51, 43.18], [2.02, 12.57, 42.12], [2.01, 7.33, 42.13], [4.66, 9.96, 41.97], [2.7, 9.96, 40.98], [3.89, 13.35, 40.58], [3.9, 6.56, 40.59], [0.25, 11.38, 39.98], [0.24, 8.53, 39.98], [4.87, 12.71, 39.13], [4.88, 7.2, 39.13], [1.96, 9.95, 39.04], [3.57, 11.56, 38.38], [3.57, 8.34, 38.39], [0.75, 8.34, 36.88], [0.75, 11.56, 36.87], [4.79, 9.96, 36.21], [2.05, 7.2, 36.12], [2.05, 12.71, 36.13], [3.07, 8.54, 35.27], [3.08, 11.39, 35.28], [1.07, 6.56, 34.67], [1.07, 13.35, 34.67], [5.53, 9.96, 34.27], [1.84, 9.96, 33.29], [4.84, 7.33, 33.13], [4.84, 12.57, 33.14], [0.8, 8.52, 32.08], [0.79, 11.39, 32.08], [3.12, 13.95, 31.86], [0.3, 13.95, 31.88], [3.62, 11.42, 31.6], [3.56, 8.57, 31.7], [2.01, 12.59, 30.62], [2.0, 7.3, 30.64], [4.57, 9.93, 30.41], [2.61, 10.07, 29.45], [3.92, 13.28, 29.06], [4.07, 6.86, 29.21], [0.11, 11.31, 28.29], [0.5, 8.4, 28.36], [4.82, 12.75, 27.52], [4.87, 7.26, 27.56], [1.87, 9.91, 27.52], [3.43, 11.89, 26.62], [3.54, 8.44, 26.95]], "largest_force_eV_per_A": 0.048}, "run_times": ["structure search with the learned potential PET-MAD and D3 (170 atoms): 515 s on 16 vCPUs (AMD EPYC).", "r²SCAN+rVV10 potentials and edges of a bulk crystal in our DFT code, 2 runs (3 to 32 atoms): 5 to 11 s each on 16 vCPUs (AMD EPYC).", "HSE06 band edges of a bulk crystal in our DFT code (3 atoms): 5 s on 16 vCPUs (AMD EPYC).", "HSE06 band edges of a bulk crystal in our DFT code (32 atoms): 25 s on 60 vCPUs (AMD EPYC).", "r²SCAN+rVV10 relaxation of a slab in our DFT code, 3 runs (42 to 170 atoms): 80 to 598 s each on 16 vCPUs (AMD EPYC, Intel Xeon).", "r²SCAN+rVV10 single point of a slab in our DFT code, 3 runs (42 to 170 atoms): 60 to 307 s each on 16 vCPUs (Intel Xeon)."]}